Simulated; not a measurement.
{"material": "perovskite SrTiO₃ with 1 Hf for Ti in 8 formula units, stress-free", "wanted": "its energy against competing phases", "series": ["perovskite SrTiO₃ with 1 M for Ti in 8 formula units, stress-free: M changes", "perovskite SrTiO₃ with n times 1 Hf for Ti, in the lowest arrangement found, stress-free: the share changes", "perovskite SrTiO₃ with n times 1 Hf for Ti, with its cations in a quasi-random order, stress-free: the share changes", "perovskite ATiO₃ with 1 Hf for Ti in 8 formula units, stress-free: A changes"], "method": "Plane-wave PAW DFT in VASP 6.6.1 (a patched build, r10), at 0 K and without spin, in a neutral periodic cell, Sr₈Ti₇HfO₂₄. It has a cutoff of 600 eV, mostly the GW potentials, a correction for Pulay stress, and 8 k-points, moved a quarter of a step off Γ. The learned potential PET-MAD searched for distortions from 34 shaken starts, and PBEsol relaxed its lowest 2 minima and went on from the lowest. Each functional relaxed the atoms and the lattice itself, and went on downhill wherever a vibration at Γ was unstable, alone or with a strain, whose stiffness was taken from the learned potential. So only distortions with this cell's period were tried. Each other phase has its own search and relaxations, in a cell and on a k-mesh of its own. HSE06's energies are for the r²SCAN+rVV10 structures, as PBEsol's on a fine k-mesh plus the hybrid's change from it on a coarse one.", "definitions": "A formula unit is that of the undoped host, SrTiO₃, with its share of any added or missing atoms. Energies have no zero-point or thermal part, and no surfaces. A cell's framework is the bonds of the cations on Ti's sites, up to 1.3 times each one's mean length. The cell counts as its phase while it keeps most of the ideal framework's bonds, gains few others, and keeps roughly its shape, so it may be tilted, distorted, or rebuilt around a dopant. Coordinations are Hoppe's effective ones. Other compounds of these elements, which weren't tried, may lie lower.", "known_errors": ["These energies have no check against measurements for such oxides.", "In four cases, finer k-meshes moved these energies by up to 1.5 meV per formula unit (6% of that difference), and HSE06's by up to 4 meV (1% of that one).", "A doped cell is one arrangement, and not an average over them. So the arrangement, and the cell's shape, can decide the sign of a change, and of a trend with the share.", "The learned potential slightly favours polar forms. Of the first 135 cells that were searched again from another seed, two ended lower, by 1 and 4 meV per formula unit. "], "a_formula_unit_could_split_into": {"perovskite SrTiO₃": 0.875, "perovskite SrHfO₃": 0.125}, "its energy over the compounds into which it could split, in meV per formula unit": {"r²SCAN+rVV10": 37.5, "PBEsol": 35.0, "LDA": 41.5, "HSE06": 36.7, "methods_agree_on_the_sign": "yes"}, "each_phase_in_r²SCAN+rVV10": {"perovskite": {"space_group": "R3", "a_b_c_A": [3.925, 3.925, 3.925], "volume_per_formula_unit_A3": 60.46, "mean_bond_A_and_coordination": {"Sr": [2.731, 10.9], "Ti": [1.949, 5.8], "Hf": [2.045, 6.0]}, "framework's_bonds": {"ideal": 48, "lost": 0, "new": 0}, "largest_shift_from_an_ideal_site_A": 0.28, "HSE06_gap_eV": 3.74}, "perovskite SrTiO₃": {"space_group": "Cc", "a_b_c_A": [3.899, 3.899, 3.894], "volume_per_formula_unit_A3": 59.2, "mean_bond_A_and_coordination": {"Sr": [2.743, 11.7], "Ti": [1.949, 5.9]}, "framework's_bonds": {"ideal": 24, "lost": 0, "new": 0}, "largest_shift_from_an_ideal_site_A": 0.13, "HSE06_gap_eV": 3.49}, "perovskite SrHfO₃": {"space_group": "Pnma", "a_b_c_A": [4.078, 4.078, 4.071], "volume_per_formula_unit_A3": 67.69, "mean_bond_A_and_coordination": {"Sr": [2.687, 8.2], "Hf": [2.078, 6.0]}, "framework's_bonds": {"ideal": 24, "lost": 0, "new": 0}, "largest_shift_from_an_ideal_site_A": 0.41, "HSE06_gap_eV": 5.86}}, "run_times": ["a search with the learned potential PET-MAD, 3 runs (20 to 40 atoms): 61 to 236 s each on 16 vCPUs (AMD EPYC).", "PBEsol relaxation in VASP, 3 runs (40 atoms): 222 to 585 s each on 32 vCPUs (AMD EPYC, Intel Xeon).", "PBEsol forces on displaced atoms in VASP, 5 runs (40 atoms): 1,014 to 2,355 s each on 32 vCPUs (AMD EPYC, Intel Xeon).", "r²SCAN+rVV10 relaxation in VASP (40 atoms): 1,155 s on 32 vCPUs (Intel Xeon).", "PBEsol permittivity and Born charges by perturbation theory in VASP, 2 runs (40 atoms): 1,853 to 3,119 s each on 32 vCPUs (AMD EPYC).", "r²SCAN+rVV10 forces on displaced atoms in VASP, 3 runs (40 atoms): 945 to 1,135 s each on 32 vCPUs (AMD EPYC).", "r²SCAN+rVV10 relaxation under constant forces in VASP, 10 runs (40 atoms): 721 to 2,029 s each on 32 vCPUs (AMD EPYC, Intel Xeon).", "r²SCAN+rVV10 levels on a fine mesh in VASP (40 atoms): 874 s on 32 vCPUs (AMD EPYC).", "PBEsol relaxation under constant forces in VASP, 3 runs (40 atoms): 415 to 1,292 s each on 32 vCPUs (AMD EPYC, Intel Xeon).", "PBEsol levels on a fine mesh in VASP, 2 runs (40 atoms): 764 to 779 s each on 32 vCPUs (AMD EPYC).", "LDA relaxation in VASP (40 atoms): 299 s on 32 vCPUs (Intel Xeon).", "LDA forces on displaced atoms in VASP, 2 runs (40 atoms): 251 to 1,392 s each on 32 vCPUs (AMD EPYC, Intel Xeon).", "LDA permittivity and Born charges by perturbation theory in VASP (40 atoms): 1,313 s on 32 vCPUs (Intel Xeon).", "LDA relaxation under constant forces in VASP, 2 runs (40 atoms): 407 to 1,082 s each on 32 vCPUs (AMD EPYC, Intel Xeon).", "LDA levels on a fine mesh in VASP (40 atoms): 365 s on 32 vCPUs (Intel Xeon).", "HSE06 single point in VASP, 3 runs (20 to 40 atoms): 371 to 1,230 s each on 32 vCPUs (AMD EPYC).", "dielectric-dependent hybrid single point in VASP (40 atoms): 1,461 s on 32 vCPUs (AMD EPYC).", "PBEsol relaxation in VASP, 4 runs (20 atoms): 121 to 316 s each on 16 vCPUs (AMD EPYC, Intel Xeon).", "PBEsol forces on displaced atoms in VASP, 4 runs (20 atoms): 451 to 1,289 s each on 16 vCPUs (AMD EPYC, Intel Xeon).", "r²SCAN+rVV10 relaxation in VASP, 3 runs (20 atoms): 293 to 1,237 s each on 16 vCPUs (AMD EPYC).", "PBEsol permittivity and Born charges by perturbation theory in VASP, 2 runs (20 atoms): 544 to 1,308 s each on 16 vCPUs (AMD EPYC).", "r²SCAN+rVV10 forces on displaced atoms in VASP, 5 runs (20 atoms): 593 to 840 s each on 16 vCPUs (AMD EPYC).", "LDA relaxation in VASP, 2 runs (20 atoms): 301 to 856 s each on 16 vCPUs (AMD EPYC).", "LDA forces on displaced atoms in VASP, 5 runs (20 atoms): 120 to 584 s each on 16 vCPUs (AMD EPYC).", "PBEsol levels on a fine mesh in VASP, 2 runs (20 atoms): 176 to 229 s each on 16 vCPUs (AMD EPYC)."]}